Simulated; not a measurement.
{"material": "P4₂/mnm TiO₂(100) on Ia-3 Gd₂O₃(110)", "family": "junctions of semiconductors and insulators", "design": {"substrate": "Gd2O3", "film": "TiO2", "fit": 1}, "method": "One abrupt interface between two stoichiometric slabs in vacuum, at 0 K, with the film strained to the substrate. Indices are on the axes of each space group's standard setting. Each crystal was relaxed beforehand in r²SCAN+rVV10 in VASP. The learned potential PET-MAD ranked its faces and endings, and with D3 chose the arrangement, and but for magnetic metals and some other magnets set the film's thinning and inner displacements and each slab's far face, which DFT holds as they are. r²SCAN+rVV10 in our DFT code (PAW, 480 eV, dipole correction) relaxed up to 6 Å on each side of the interface, and the same atoms of each slab alone, for up to three pairs of endings. The values are those of the pair with the highest work of separation less the cost of its two cuts, which is the potential's less what the bare slabs gain in DFT. Band edges are those of the unstrained bulk crystals in HSE06, plus any spin–orbit shift from r²SCAN in VASP, lined up by the atoms' potentials in each slab's middle, and followed to the interface along any field there.", "check_against_measurements": {"summary": "The valence offsets were compared with published measurements on 103 pairs, whatever face was measured, and the conduction offsets on 40, many of them derived from measured gaps. They were 0.91 and 0.93 eV off (root mean square). Half of the valence offsets were within 0.38 eV, but 19 missed by over 1 eV, and the worst by 3.9 eV. Sorted afterwards, those with a face that is said to be made neutral by a partly filled plane, or with a warning of a field, did no better than predicting no change, and those with a gap of over 6 eV were about 1.2 eV off. The work and the dipole are unchecked. About a fifth of the library was added after this comparison: most of its magnets, ordered alloys and semimetals, every crystal of over 24 atoms, and those with Pr, Nd or a noble gas.", "properties": {"valence offset": {"bar": "missed, with a mean error in a change of 0.92 eV, against a bar of 0.35 and 1.76 for predicting no change", "least_change_taken_as_resolved": "0.95 eV"}, "conduction offset": {"bar": "missed, with a mean error in a change of 0.70 eV, against a bar of 0.35 and 1.42 for predicting no change", "least_change_taken_as_resolved": "0.95 eV"}}}, "known_limit": "Where our DFT code holds a lanthanide's 4f shell in the core, it uses pslibrary's PAW files with an added f projector. That projector was set by agreement with VASP, so a repeat in VASP isn't wholly independent.", "warnings": ["The 4f electrons of Gd are held in the core, as for a trivalent atom, by pslibrary's PAW files with an added f projector that was set by agreement with VASP.", "Only those faces of Gd₂O₃ that have small cells were tried, so it may have one of lower energy.", "Nothing tests how far the two crystals would react in time, or whether this interface could be grown. Other faces, endings or oxygen contents can give very different values."], "caution": "Some of these results are doubtful; see the notes after them.", "substrate": {"formula": "Gd2O3", "space_group": "Ia-3", "lattice_lengths_A": [10.717, 10.717, 10.717], "face": "(110)", "cells_in_the_ending": 1, "outer_planes_before_relaxing": "GdO₃, Gd₃O₂ at 0.4 Å, O at 0.6 Å, Gd₃O₃ at 2.1 Å", "on_the_relaxed_bare_face": "each element's outermost atom lies at a depth of 0.0 Å for O and 0.2 Å for Gd", "hse06_gap_eV": 5.39, "r2scan_rvv10_gap_without_spin_orbit_coupling_eV": 4.34, "spin_orbit_coupling_included": true, "bare_ionisation_energy_eV": 5.9, "bare_electron_affinity_eV": 0.5}, "film": {"formula": "TiO2", "space_group": "P4_2/mnm", "lattice_lengths_A": [4.587, 4.587, 2.957], "face": "(100)", "cells_in_the_ending": 1, "outer_planes_before_relaxing": "O, Ti at 0.9 Å, O at 1.8 Å, O at 2.3 Å", "on_the_relaxed_bare_face": "each element's outermost atom lies at a depth of 0.0 Å for O and 0.9 Å for Ti", "note": "The lattice lengths are the unstrained crystal's, and the bare levels the strained film's.", "hse06_gap_eV": 3.37, "r2scan_rvv10_gap_without_spin_orbit_coupling_eV": 2.21, "spin_orbit_coupling_included": false, "bare_ionisation_energy_eV": 8.19, "bare_electron_affinity_eV": 4.81}, "fit": "6 cells of TiO₂(100) on 1 of Gd₂O₃(110), with [001] along [1-1-1], in 81.2 Å² and 244 atoms; the film is strained by +4.6% and −4.6% in the plane and +0.5% along its normal", "values": {"valence_offset_eV": 0.11, "conduction_offset_eV": -1.9, "work_of_separation_J_per_m2": 1.16, "shortest_distance_across_A": 1.75, "interface_dipole_eV": 2.41, "alignment": "between types I and II, as the two valence edges are nearly level"}, "standard_errors": {}, "definitions": {"valence_offset_eV": "The film's valence edge less the substrate's.", "conduction_offset_eV": "The film's conduction edge less the substrate's.", "work_of_separation_J_per_m2": "The energy to part the interface into two relaxed slabs, with the film still strained.", "shortest_distance_across_A": "The shortest distance between an atom of the substrate and one of the film.", "interface_dipole_eV": "How far joining raises the film's levels against the substrate's, from where a common vacuum level puts them."}, "search": ["the learned potential PET-MAD, with D3's dispersion, relaxed 64 placings of 2 pairs of endings, and has a work of separation of 1.26 J/m² for this one", "Gd₂O₃ ends, before relaxing and in one cell of its face, in GdO₃, Gd₃O₂ at 0.4 Å, O at 0.6 Å, Gd₃O₃ at 2.1 Å", "TiO₂ ends, before relaxing and in one cell of its face, in O, Ti at 0.9 Å, O at 1.8 Å, O at 2.3 Å", "the potential has no spin, and was given Y in place of Gd"], "other_endings": ["in the same DFT with Gd₂O₃ ending in Gd₃O₃, GdO₃ at 0.4 Å, GdO₃ at 1.9 Å, Gd₃O₂ at 2.2 Å, which ranks 0.14 J/m² behind: valence offset −0.54 eV, conduction offset −2.55 eV, dipole +1.96 eV and work of separation 1.03 J/m², with a bare ionisation energy of 5.69 eV for Gd₂O₃ and Ti–O nearest across (its joined cell's furthest atom, of O, moved 1.00 Å; less sure, for a field in a slab and the start of a reaction or of mixing)"], "bonding": "shortest distance across 1.75 Å (Ti–O, the film's atom first); contacts within 1.17 times their covalent radii and 0.7 Å of both atoms' shortest: Ti–O 2.5 per nm² at 1.75–1.83 Å, O–Gd 6.2 per nm² at 2.23–2.57 Å", "structure": {"cell_A": [[9.281, 0.0, 0.0], [-3.094, 8.75, 0.0], [0.0, 0.0, 50.4]], "symbols": "Gd O O O Gd Gd O O O Gd O Gd O O Gd Gd O O Gd O Gd O O O Gd Gd O O O Gd O Gd O O Gd Gd O O Gd O Gd O O O Gd Gd O O O Gd O Gd O O Gd Gd O O Gd O Gd O O O Gd Gd O O O Gd O Gd O O Gd Gd O O Gd O Gd O O O Gd Gd O O O Gd O Gd O O Gd Gd O O Gd O O Ti O O Ti O O Ti O O Ti O O Ti O O Ti O O Ti O O Ti O O Ti O O Ti O O Ti O O Ti O O Ti O O Ti O O Ti O O Ti O O Ti O O Ti O O Ti O O Ti O O Ti O O Ti O O Ti O O Ti O O Ti O O Ti O O Ti O O Ti O O Ti O O Ti O O Ti O O Ti O O Ti O O Ti O O Ti O O Ti O O Ti O O Ti O O Ti O O Ti O O Ti O O Ti O O Ti O O Ti O O Ti O O Ti O O Ti O O Ti O", "substrate_atoms": 100, "positions_from_the_learned_potential_A": [[1.77, 5.19, 6.87], [5.5, 8.12, 6.83], [5.23, 0.87, 6.79], [3.97, 5.2, 6.91], [4.45, 2.97, 7.06], [-1.78, 7.34, 7.06], [6.57, 3.3, 7.2], [2.1, 3.13, 7.14], [-0.42, 5.6, 7.02], [7.39, 1.2, 7.22], [-0.76, 8.65, 8.39], [4.45, 6.7, 8.41], [2.08, 6.52, 8.53], [-0.49, 2.3, 8.69], [-1.51, 4.33, 8.65], [1.52, 8.74, 8.71], [6.69, 6.4, 8.82], [4.06, 2.18, 9.06], [1.71, 2.02, 8.99], [6.86, 0.11, 9.06], [-1.33, 7.49, 10.42], [6.68, 3.29, 10.46], [4.11, 5.67, 10.43], [-0.48, 5.33, 10.55], [1.74, 5.74, 10.63], [7.92, 1.39, 10.62], [2.07, 3.52, 10.69], [0.83, 7.92, 10.78], [0.86, 0.79, 10.79], [4.46, 3.44, 10.85], [3.95, 8.74, 12.14], [7.54, 4.51, 12.22], [-2.35, 6.8, 12.24], [3.83, 1.87, 12.37], [4.64, 6.56, 12.46], [1.55, 2.19, 12.46], [-0.74, 2.5, 12.56], [2.35, 6.32, 12.69], [1.74, 8.61, 12.7], [5.33, 4.38, 12.78], [7.93, 0.96, 14.12], [2.24, 3.55, 14.19], [-0.86, 5.19, 14.2], [1.01, 0.88, 14.28], [-1.74, 7.38, 14.36], [4.45, 3.01, 14.36], [0.49, 7.81, 14.43], [5.18, 7.49, 14.51], [5.7, 1.11, 14.52], [1.35, 5.61, 14.59], [5.45, 4.3, 15.93], [1.35, 2.32, 16.01], [8.27, 2.14, 16.03], [2.6, 6.7, 16.16], [4.64, 0.0, 16.25], [-1.55, 4.38, 16.25], [3.58, 2.05, 16.35], [-2.08, 6.61, 16.48], [4.83, 6.43, 16.49], [0.74, 4.45, 16.57], [4.83, 3.14, 17.91], [0.49, 7.64, 17.98], [1.01, 1.26, 17.99], [5.7, 0.94, 18.07], [7.93, 1.37, 18.15], [1.74, 5.74, 18.15], [5.18, 7.87, 18.22], [7.04, 3.56, 18.3], [3.95, 5.2, 18.31], [-1.74, 7.79, 18.38], [0.87, 4.32, 19.63], [4.43, 0.12, 19.78], [3.87, 2.4, 19.81], [6.92, 6.25, 19.91], [1.56, 2.15, 20.02], [4.65, 6.57, 20.02], [2.37, 6.89, 20.07], [8.53, 1.94, 20.23], [-1.34, 4.26, 20.19], [2.23, 0.0, 20.24], [1.81, 5.27, 21.6], [5.23, 7.93, 21.78], [5.31, 0.86, 21.86], [4.14, 5.17, 21.71], [4.43, 3.0, 21.89], [-1.77, 7.42, 21.93], [6.67, 3.43, 21.92], [2.17, 3.05, 22.0], [-0.39, 5.55, 21.91], [7.56, 1.24, 22.11], [2.48, 0.13, 23.13], [4.5, 6.48, 23.54], [2.19, 6.47, 23.32], [-0.45, 2.38, 23.39], [-1.36, 4.44, 23.5], [1.5, 8.44, 23.59], [6.63, 6.19, 23.49], [3.62, 2.95, 24.53], [1.6, 2.02, 23.94], [3.7, 8.4, 24.42], [0.21, 7.15, 43.61], [1.76, 6.62, 42.7], [0.21, 5.43, 41.91], [1.75, 7.72, 41.28], [3.27, 0.0, 40.41], [1.75, 5.16, 39.55], [0.2, 7.33, 38.99], [1.61, 6.51, 38.1], [0.2, 5.63, 37.2], [1.75, 7.81, 36.69], [0.06, 8.7, 35.79], [1.74, 5.18, 34.9], [0.19, 7.37, 34.38], [1.61, 6.51, 33.49], [0.2, 5.63, 32.59], [1.75, 7.81, 32.08], [0.06, 8.7, 31.18], [1.74, 5.15, 30.28], [0.17, 7.34, 29.72], [1.8, 6.45, 28.72], [0.24, 5.49, 27.93], [1.63, 7.61, 27.37], [3.31, 0.02, 26.77], [1.36, 4.17, 25.27], [0.21, 2.77, 43.61], [1.76, 2.25, 42.7], [0.21, 1.06, 41.91], [1.75, 3.34, 41.28], [0.18, 4.38, 40.41], [1.75, 0.78, 39.55], [0.2, 2.96, 38.99], [1.61, 2.13, 38.1], [0.2, 1.25, 37.2], [1.75, 3.44, 36.69], [0.06, 4.32, 35.79], [1.74, 0.8, 34.9], [0.19, 2.99, 34.38], [1.61, 2.13, 33.49], [0.2, 1.25, 32.59], [1.75, 3.44, 32.08], [0.06, 4.32, 31.18], [1.77, 0.84, 30.35], [0.18, 3.01, 29.77], [1.77, 2.32, 29.03], [0.26, 1.16, 28.21], [1.8, 3.27, 27.45], [0.17, 4.18, 26.73], [1.74, 0.75, 25.81], [3.31, 7.15, 43.61], [4.85, 6.62, 42.7], [3.3, 5.43, 41.91], [4.85, 7.72, 41.28], [6.36, 0.0, 40.41], [4.84, 5.16, 39.55], [3.3, 7.33, 38.99], [4.7, 6.51, 38.1], [3.3, 5.63, 37.2], [4.84, 7.81, 36.69], [3.15, 8.7, 35.79], [4.83, 5.18, 34.9], [3.28, 7.37, 34.38], [4.7, 6.51, 33.49], [3.3, 5.63, 32.59], [4.84, 7.81, 32.08], [3.15, 8.7, 31.18], [4.86, 5.21, 30.27], [3.3, 7.38, 29.67], [4.67, 6.46, 28.78], [3.31, 5.57, 27.95], [4.84, 7.69, 27.13], [6.72, 0.11, 26.2], [4.77, 5.09, 25.53], [3.31, 2.77, 43.61], [4.85, 2.25, 42.7], [3.3, 1.06, 41.91], [4.85, 3.34, 41.28], [3.27, 4.38, 40.41], [4.84, 0.78, 39.55], [3.3, 2.96, 38.99], [4.7, 2.13, 38.1], [3.3, 1.25, 37.2], [4.84, 3.44, 36.69], [3.15, 4.32, 35.79], [4.83, 0.8, 34.9], [3.28, 2.99, 34.38], [4.7, 2.13, 33.49], [3.3, 1.25, 32.59], [4.84, 3.44, 32.08], [3.15, 4.32, 31.18], [4.85, 0.79, 30.27], [3.38, 3.02, 29.75], [4.91, 2.07, 28.8], [3.29, 1.18, 28.11], [4.82, 3.21, 27.18], [3.36, 3.9, 25.98], [4.66, 0.54, 25.63], [6.4, 7.15, 43.61], [-1.33, 6.62, 42.7], [6.39, 5.43, 41.91], [-1.34, 7.72, 41.28], [0.18, 0.0, 40.41], [-1.35, 5.16, 39.55], [6.39, 7.33, 38.99], [-1.49, 6.51, 38.1], [6.39, 5.63, 37.2], [-1.34, 7.81, 36.69], [-3.03, 8.7, 35.79], [-1.36, 5.18, 34.9], [6.38, 7.37, 34.38], [-1.49, 6.51, 33.49], [6.39, 5.63, 32.59], [-1.34, 7.81, 32.08], [-3.03, 8.7, 31.18], [-1.38, 5.15, 30.27], [6.41, 7.42, 29.68], [-1.36, 6.61, 28.97], [6.32, 5.56, 27.98], [-1.32, 7.59, 27.34], [0.28, 0.09, 26.8], [-1.46, 4.76, 25.66], [6.4, 2.77, 43.61], [7.95, 2.25, 42.7], [6.39, 1.06, 41.91], [7.94, 3.34, 41.28], [6.36, 4.38, 40.41], [7.94, 0.78, 39.55], [6.39, 2.96, 38.99], [7.79, 2.13, 38.1], [6.39, 1.25, 37.2], [7.94, 3.44, 36.69], [6.25, 4.32, 35.79], [7.92, 0.8, 34.9], [6.38, 2.99, 34.38], [7.79, 2.13, 33.49], [6.39, 1.25, 32.59], [7.94, 3.44, 32.08], [6.25, 4.32, 31.18], [7.9, 0.8, 30.34], [6.35, 2.98, 29.72], [7.84, 2.09, 28.88], [6.38, 1.17, 27.97], [7.89, 3.28, 27.49], [6.26, 4.44, 26.64], [8.22, 1.08, 25.92]], "relaxed_positions_A": [[1.77, 5.19, 6.87], [5.5, 8.12, 6.83], [5.23, 0.87, 6.79], [3.97, 5.2, 6.91], [4.45, 2.97, 7.06], [-1.78, 7.34, 7.06], [6.57, 3.3, 7.2], [2.1, 3.13, 7.14], [-0.42, 5.6, 7.02], [7.39, 1.2, 7.22], [-0.76, 8.65, 8.39], [4.45, 6.7, 8.41], [2.08, 6.52, 8.53], [-0.49, 2.3, 8.69], [-1.51, 4.33, 8.65], [1.52, 8.74, 8.71], [6.69, 6.4, 8.82], [4.06, 2.18, 9.06], [1.71, 2.02, 8.99], [6.86, 0.11, 9.06], [-1.33, 7.49, 10.42], [6.68, 3.29, 10.46], [4.11, 5.67, 10.43], [-0.48, 5.33, 10.55], [1.74, 5.74, 10.63], [7.92, 1.39, 10.62], [2.07, 3.52, 10.69], [0.83, 7.92, 10.78], [0.86, 0.79, 10.79], [4.46, 3.44, 10.85], [3.95, 8.74, 12.14], [7.54, 4.51, 12.22], [-2.35, 6.8, 12.24], [3.83, 1.87, 12.37], [4.64, 6.56, 12.46], [1.55, 2.19, 12.46], [-0.74, 2.5, 12.56], [2.35, 6.32, 12.69], [1.74, 8.61, 12.7], [5.33, 4.38, 12.78], [7.93, 0.96, 14.12], [2.24, 3.55, 14.19], [-0.86, 5.19, 14.2], [1.01, 0.88, 14.28], [-1.74, 7.38, 14.36], [4.45, 3.01, 14.36], [0.49, 7.81, 14.43], [5.18, 7.49, 14.51], [5.7, 1.11, 14.52], [1.35, 5.61, 14.59], [5.45, 4.3, 15.93], [1.35, 2.32, 16.01], [8.27, 2.14, 16.03], [2.6, 6.7, 16.16], [4.64, 0.0, 16.25], [-1.55, 4.38, 16.25], [3.58, 2.05, 16.35], [-2.08, 6.61, 16.48], [4.83, 6.43, 16.49], [0.74, 4.45, 16.57], [4.83, 3.14, 17.91], [0.49, 7.64, 17.98], [1.01, 1.26, 17.99], [5.7, 0.94, 18.07], [7.93, 1.37, 18.15], [1.74, 5.74, 18.15], [5.18, 7.87, 18.22], [7.04, 3.56, 18.3], [3.95, 5.2, 18.31], [-1.74, 7.79, 18.38], [0.85, 4.32, 19.67], [4.44, 0.12, 19.82], [3.88, 2.43, 19.88], [6.92, 6.26, 19.95], [1.55, 2.15, 20.05], [4.65, 6.57, 20.05], [2.37, 6.89, 20.11], [8.52, 1.91, 20.29], [-1.36, 4.25, 20.24], [2.24, 0.0, 20.28], [1.81, 5.28, 21.64], [5.22, 7.89, 21.88], [5.31, 0.83, 21.94], [4.14, 5.17, 21.79], [4.42, 2.99, 21.99], [-1.78, 7.42, 21.98], [6.68, 3.44, 22.01], [2.13, 3.06, 22.09], [-0.41, 5.57, 21.97], [7.56, 1.22, 22.18], [2.46, 0.16, 23.2], [4.5, 6.46, 23.64], [2.16, 6.45, 23.43], [-0.48, 2.34, 23.54], [-1.32, 4.45, 23.6], [1.48, 8.44, 23.7], [6.65, 6.2, 23.63], [3.63, 3.0, 24.65], [1.59, 2.04, 24.05], [3.68, 8.38, 24.57], [0.24, 7.15, 43.72], [1.79, 6.63, 42.82], [0.24, 5.44, 42.02], [1.78, 7.72, 41.39], [3.3, 0.01, 40.53], [1.78, 5.16, 39.67], [0.23, 7.34, 39.11], [1.64, 6.51, 38.21], [0.23, 5.63, 37.32], [1.78, 7.82, 36.8], [0.09, 8.7, 35.91], [1.76, 5.18, 35.02], [0.22, 7.37, 34.5], [1.64, 6.51, 33.6], [0.23, 5.63, 32.71], [1.78, 7.82, 32.19], [0.09, 8.7, 31.29], [1.77, 5.16, 30.41], [0.21, 7.37, 29.83], [1.83, 6.46, 28.84], [0.26, 5.5, 28.08], [1.7, 7.6, 27.44], [3.32, 0.01, 26.9], [1.38, 4.21, 25.41], [0.24, 2.77, 43.72], [1.79, 2.25, 42.82], [0.24, 1.06, 42.02], [1.78, 3.35, 41.39], [0.2, 4.38, 40.53], [1.78, 0.78, 39.67], [0.23, 2.96, 39.11], [1.64, 2.13, 38.21], [0.23, 1.25, 37.32], [1.78, 3.44, 36.8], [0.09, 4.32, 35.91], [1.76, 0.8, 35.02], [0.22, 2.99, 34.5], [1.64, 2.13, 33.6], [0.23, 1.25, 32.71], [1.78, 3.44, 32.19], [0.09, 4.32, 31.29], [1.79, 0.85, 30.48], [0.21, 3.02, 29.89], [1.77, 2.3, 29.14], [0.28, 1.15, 28.33], [1.83, 3.27, 27.56], [0.18, 4.2, 26.85], [1.77, 0.72, 25.93], [3.33, 7.15, 43.72], [4.88, 6.63, 42.82], [3.33, 5.44, 42.02], [4.88, 7.72, 41.39], [6.39, 0.01, 40.53], [4.87, 5.16, 39.67], [3.33, 7.34, 39.11], [4.73, 6.51, 38.21], [3.33, 5.63, 37.32], [4.87, 7.82, 36.8], [3.18, 8.7, 35.91], [4.86, 5.18, 35.02], [3.31, 7.37, 34.5], [4.73, 6.51, 33.6], [3.33, 5.63, 32.71], [4.87, 7.82, 32.19], [3.18, 8.7, 31.29], [4.88, 5.22, 30.4], [3.32, 7.39, 29.79], [4.7, 6.46, 28.9], [3.33, 5.55, 28.09], [4.85, 7.68, 27.28], [6.67, 0.08, 26.34], [4.8, 5.11, 25.69], [3.33, 2.77, 43.72], [4.88, 2.25, 42.82], [3.33, 1.06, 42.02], [4.88, 3.35, 41.39], [3.3, 4.38, 40.53], [4.87, 0.78, 39.67], [3.33, 2.96, 39.11], [4.73, 2.13, 38.21], [3.33, 1.25, 37.32], [4.87, 3.44, 36.8], [3.18, 4.32, 35.91], [4.86, 0.8, 35.02], [3.31, 2.99, 34.5], [4.73, 2.13, 33.6], [3.33, 1.25, 32.71], [4.87, 3.44, 32.19], [3.18, 4.32, 31.29], [4.87, 0.81, 30.41], [3.39, 3.03, 29.86], [4.91, 2.1, 28.94], [3.33, 1.17, 28.24], [4.85, 3.22, 27.31], [3.36, 3.92, 26.12], [4.69, 0.6, 25.77], [6.43, 7.15, 43.72], [-1.31, 6.63, 42.82], [6.42, 5.44, 42.02], [-1.31, 7.72, 41.39], [0.2, 0.01, 40.53], [-1.32, 5.16, 39.67], [6.42, 7.34, 39.11], [-1.46, 6.51, 38.21], [6.42, 5.63, 37.32], [-1.32, 7.82, 36.8], [-3.0, 8.7, 35.91], [-1.33, 5.18, 35.02], [6.41, 7.37, 34.5], [-1.46, 6.51, 33.6], [6.42, 5.63, 32.71], [-1.32, 7.82, 32.19], [-3.0, 8.7, 31.29], [-1.35, 5.17, 30.4], [6.43, 7.43, 29.81], [-1.34, 6.61, 29.09], [6.35, 5.56, 28.12], [-1.3, 7.6, 27.48], [0.27, 0.09, 26.9], [-1.43, 4.78, 25.81], [6.43, 2.77, 43.72], [7.98, 2.25, 42.82], [6.42, 1.06, 42.02], [7.97, 3.35, 41.39], [6.39, 4.38, 40.53], [7.96, 0.78, 39.67], [6.42, 2.96, 39.11], [7.82, 2.13, 38.21], [6.42, 1.25, 37.32], [7.97, 3.44, 36.8], [6.28, 4.32, 35.91], [7.95, 0.8, 35.02], [6.41, 2.99, 34.5], [7.82, 2.13, 33.6], [6.42, 1.25, 32.71], [7.97, 3.44, 32.19], [6.28, 4.32, 31.29], [7.93, 0.81, 30.46], [6.37, 2.99, 29.83], [7.85, 2.05, 28.96], [6.38, 1.16, 28.11], [7.93, 3.29, 27.62], [6.27, 4.46, 26.76], [8.2, 1.06, 26.07]], "largest_force_eV_per_A": 0.071}, "notes_on_the_results": {"warnings": ["The slab of TiO₂ carries a field, by which its levels are put 0.14 eV lower at the interface than in its middle. The values are less sure for that."]}, "run_times": ["structure search with the learned potential PET-MAD and D3 (244 atoms): 839 s on 16 vCPUs (AMD EPYC).", "r²SCAN+rVV10 potentials and edges of a bulk crystal in our DFT code (40 atoms): 15 s on 16 vCPUs (AMD EPYC).", "HSE06 band edges of a bulk crystal in our DFT code (40 atoms): 206 s on 60 vCPUs (AMD EPYC).", "r²SCAN+rVV10 potentials and edges of a bulk crystal in our DFT code (6 atoms): 4 s on 16 vCPUs (AMD EPYC).", "HSE06 band edges of a bulk crystal in our DFT code (6 atoms): 6 s on 16 vCPUs (AMD EPYC).", "r²SCAN+rVV10 relaxation of a slab in our DFT code, 5 runs (100 to 244 atoms): 268 to 3,972 s each on 16 vCPUs (AMD EPYC, Intel Xeon).", "r²SCAN+rVV10 single point of a slab in our DFT code, 2 runs (244 atoms): 1,062 to 1,070 s each on 60 vCPUs (Intel Xeon).", "r²SCAN+rVV10 single point of a slab in our DFT code, 2 runs (100 atoms): 213 to 389 s each on 16 vCPUs (AMD EPYC).", "r²SCAN+rVV10 relaxation of a slab in our DFT code (144 atoms): 110 s on 16 vCPUs (AMD EPYC).", "r²SCAN+rVV10 single point of a slab in our DFT code (144 atoms): 139 s on 16 vCPUs (AMD EPYC)."]}